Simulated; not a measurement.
{"material": "amorphous Si₄₅Ta₄₃Y₁₂ oxide", "family": "silicate, aluminate and oxynitride glasses", "design": {"Al": 0, "Mg": 0, "Sr": 0, "La": 0, "Y": 12, "Sc": 0, "Ta": 43, "Ti": 0, "nitrogen": 0}, "nominal_atomic_percent": {"Si": 14.26, "Ta": 13.63, "Y": 3.8, "O": 68.3}, "method": "One small cell of this glass, which a learned potential quenched from the melt. r²SCAN in the DFT code relaxed the atoms without spin, in a cell whose volume the potential had set, and HSE06 was run on the result. A gap lies between a cell's highest filled and lowest empty levels at Γ, so tail and defect states count. The formation energy is from the elements' crystals and O₂ and N₂ molecules, with no correction. The quench is many orders of magnitude faster than any real melt's, and the glass has no hydrogen or pores, so a deposited film may be denser or lighter. This composition may crystallise or unmix when it is really melted.", "check_against_measurements": "None of these values has been checked against measurements.", "atoms_in_the_cell": {"O": 56, "Si": 12, "Ta": 11, "Y": 3}, "shows_crystalline_order": false, "formation_energy_ev_per_atom": -3.02, "r2scan_gap_ev": 4.107, "hse06_gap_ev": 5.264, "relaxation": {"converged": true, "steps": 10, "energy_change_ev": -0.298, "largest_force_left_ev_per_angstrom": 0.04}, "structure_from_the_learned_potential": {"cubic_cell_side_angstrom": 10.726, "positions_angstrom": {"O": [[9.583, 9.588, 6.689], [2.448, 9.989, 4.81], [9.078, 6.987, 8.354], [7.846, 9.342, 9.473], [9.029, 9.694, 1.051], [8.955, 0.772, 2.909], [8.625, 3.716, 1.233], [6.808, 10.599, 2.226], [3.073, 7.494, 4.034], [1.399, 10.533, 7.19], [2.947, 5.061, 1.931], [8.796, 7.253, 5.528], [0.562, 10.289, 2.783], [0.345, 2.246, 2.492], [3.32, 2.951, 3.566], [2.997, 9.752, 2.146], [1.433, 7.315, 2.102], [2.963, 5.26, 9.223], [5.774, 3.958, 1.703], [7.719, 3.581, 3.619], [0.323, 4.923, 1.612], [1.01, 8.116, 7.924], [3.303, 3.084, 0.044], [6.308, 5.58, 8.291], [0.838, 3.675, 10.178], [0.021, 10.059, 9.402], [2.864, 5.048, 6.031], [4.788, 1.455, 1.885], [2.613, 1.702, 6.072], [7.39, 1.239, 10.521], [7.543, 6.182, 0.62], [8.447, 8.882, 3.508], [0.844, 3.618, 5.937], [5.25, 8.864, 3.225], [1.238, 5.332, 3.953], [4.961, 9.793, 0.106], [9.101, 6.326, 3.061], [8.155, 1.678, 5.601], [10.623, 0.978, 4.897], [0.127, 8.112, 4.266], [0.021, 1.842, 7.444], [6.792, 2.991, 8.621], [5.706, 0.563, 8.612], [9.926, 1.555, 0.103], [5.169, 7.29, 5.965], [2.665, 9.724, 9.341], [7.432, 4.093, 6.286], [8.406, 0.904, 8.261], [5.093, 8.026, 8.717], [0.421, 6.156, 6.345], [5.742, 2.54, 4.929], [4.905, 3.962, 7.013], [4.752, 5.119, 4.282], [2.301, 2.923, 8.243], [3.952, 10.21, 7.023], [6.411, 6.46, 3.104]], "Si": [[1.426, 2.517, 6.962], [10.577, 0.903, 3.277], [2.365, 3.831, 9.605], [7.319, 2.991, 5.08], [8.309, 10.045, 2.435], [1.494, 5.716, 2.388], [6.436, 4.158, 7.576], [1.302, 5.115, 5.528], [6.998, 1.442, 8.951], [9.317, 7.61, 4.046], [2.68, 0.021, 6.193], [1.278, 9.58, 8.512]], "Ta": [[9.567, 0.725, 6.49], [3.982, 3.436, 1.793], [10.045, 7.608, 6.975], [1.739, 8.82, 3.365], [4.155, 3.657, 5.146], [4.525, 9.777, 8.877], [10.446, 3.206, 0.937], [7.655, 5.363, 2.255], [4.92, 7.187, 4.177], [4.791, 10.214, 1.905], [9.077, 10.6, 10.089]], "Y": [[7.252, 7.238, 9.466], [7.106, 2.116, 1.823], [4.191, 6.169, 7.684]]}}, "structure_relaxed_by_dft": {"cubic_cell_side_angstrom": 10.726, "positions_angstrom": {"O": [[9.574, 9.593, 6.685], [2.383, 9.904, 4.86], [9.049, 6.972, 8.258], [7.882, 9.33, 9.441], [8.989, 9.702, 1.055], [8.967, 0.819, 2.88], [8.639, 3.772, 1.226], [6.804, 10.65, 2.233], [3.124, 7.523, 3.982], [1.418, 10.482, 7.268], [2.999, 5.09, 1.935], [8.767, 7.251, 5.484], [0.564, 10.293, 2.763], [0.369, 2.265, 2.502], [3.334, 2.979, 3.554], [3.037, 9.757, 2.162], [1.416, 7.313, 2.122], [2.939, 5.217, 9.217], [5.782, 3.995, 1.663], [7.73, 3.605, 3.641], [0.399, 4.871, 1.644], [0.951, 8.077, 7.94], [3.238, 3.079, 0.074], [6.309, 5.578, 8.333], [0.777, 3.67, 10.133], [0.024, 10.04, 9.446], [2.878, 5.107, 6.058], [4.779, 1.496, 1.884], [2.595, 1.603, 6.08], [7.378, 1.189, 10.509], [7.547, 6.261, 0.628], [8.458, 8.928, 3.517], [0.926, 3.572, 5.898], [5.278, 8.905, 3.231], [1.299, 5.36, 3.974], [4.965, 9.814, 0.122], [9.156, 6.399, 2.996], [8.084, 1.654, 5.584], [10.576, 0.934, 4.885], [0.139, 8.127, 4.321], [0.01, 1.816, 7.408], [6.739, 2.976, 8.637], [5.699, 0.537, 8.59], [9.888, 1.548, 0.15], [5.163, 7.323, 5.94], [2.684, 9.598, 9.371], [7.442, 4.083, 6.323], [8.397, 0.907, 8.243], [5.152, 8.038, 8.722], [0.374, 6.092, 6.36], [5.717, 2.615, 4.938], [4.9, 4.034, 6.993], [4.733, 5.158, 4.255], [2.29, 2.874, 8.247], [3.938, 10.105, 7.051], [6.471, 6.428, 3.137]], "Si": [[1.44, 2.456, 6.95], [10.589, 0.918, 3.258], [2.315, 3.801, 9.601], [7.305, 3.018, 5.092], [8.302, 10.093, 2.451], [1.53, 5.711, 2.405], [6.419, 4.159, 7.588], [1.323, 5.103, 5.548], [6.992, 1.422, 8.948], [9.332, 7.653, 4.033], [2.656, 10.665, 6.231], [1.273, 9.516, 8.563]], "Ta": [[9.515, 0.73, 6.475], [3.996, 3.462, 1.781], [10.042, 7.595, 6.912], [1.743, 8.814, 3.332], [4.137, 3.72, 5.116], [4.532, 9.759, 8.882], [10.446, 3.196, 0.93], [7.717, 5.425, 2.23], [4.958, 7.24, 4.162], [4.804, 10.261, 1.908], [9.068, 10.592, 10.104]], "Y": [[7.269, 7.255, 9.439], [7.11, 2.146, 1.825], [4.159, 6.137, 7.703]]}}, "run_times": ["a learned potential's quench at 7 K/ps in LAMMPS, 4 melts to a run, 4 runs (400 to 401 atoms): 2,789 to 3,239 s each on 4 vCPUs (AMD EPYC, Intel Xeon).", "a learned potential's quench of 6 small cells in LAMMPS (79 atoms): 164 s on 4 vCPUs (AMD EPYC).", "r²SCAN relaxation, 6 runs (79 to 82 atoms): 40 to 211 s each on 16 vCPUs (AMD EPYC, Intel Xeon).", "r²SCAN single point, 6 runs (79 to 82 atoms): 8 to 11 s each on 16 vCPUs (Intel Xeon).", "HSE06 single point, 6 runs (79 to 82 atoms): 23 to 41 s each on 16 vCPUs (Intel Xeon)."]}